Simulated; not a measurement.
{"formula": "SrGeF4", "space_group": "P4/nmm", "property": "Bader charges", "method": {"name": "r²SCAN+rVV10, with Bader's analysis of the density", "program": "our DFT code", "known_error": "In our tests on over 100 crystals, our DFT code's and VASP's mean charges of an element differed by 0.01 e in the median, and by about 0.3 e at most, in perchlorates, where our DFT code's match a calculation with all the electrons."}, "notes": ["Sites are numbered by element in the order of the structure's list, and are given only where an element's atoms differ by 0.05 e or more.", "A Bader charge is not an oxidation state: in a salt it's usually smaller, and in an alloy it also counts how the atoms share the space.", "Our own script averages the atoms' charges, and gives any maximum of the density on a bond between two like atoms of a non-metal or metalloid to those atoms.", "The remaining notes are on the crystal's structure and ground state.", "The gap of a halide in r²SCAN+rVV10 is typically 25 to 35% too narrow, by our tests."], "values": {"mean_charges_e": {"Sr": 1.74, "Ge": 1.51, "F": -0.81}, "charges_of_unlike_sites_e": {"F1": -0.84, "F2": -0.78, "F3": -0.81}, "mean_basin_volumes_Å3": {"Sr": 16.0, "Ge": 16.8, "F": 12.9}}, "structure": {"origin_choice": 2, "cell": {"a": 4.139, "c": 9.845}, "sites": [["Sr", "2c", 0.25, 0.25, 0.1365], ["Ge", "2c", 0.25, 0.25, 0.6253], ["F", "2a", 0.75, 0.25, 0], ["F", "2c", 0.25, 0.25, 0.8145], ["F", "4f", 0.75, 0.25, 0.3205]], "relaxed_in": "r²SCAN+rVV10", "starting_structure": "a guess, made by putting other elements into a known structure and scaling its cell"}, "ground_state": {"method": "r²SCAN+rVV10", "program": "our DFT code", "energy_above_hull_meV_per_atom": 86, "magnetic_order": "none"}, "run_times": {"this_property": ["Our DFT code, r²SCAN+rVV10 single point with Bader charges (12 atoms, 256 k-points): 12 s on 4 vCPUs (AMD EPYC)."]}}